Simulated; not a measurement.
{"property": "how strain changes a point defect's energies", "host": "zinc-blende GaAs", "formula": "GaAs", "defect": "Tc on a site of Ga", "symbol": "Tc_Ga", "method": "Plane-wave PAW DFT, in a supercell of 256 sites with one k-point away from Γ, Gaussian smearing of 0.01 eV and no symmetry, at 0 K and without vibrations, dispersion or spin–orbit coupling. Each charge starts from its own lowest site, structure and spin, which a search of many sites, rebonded shapes and random moves had found in r²SCAN and HSE06, without strain. HSE06 relaxed the atoms to 0.005 eV/Å without strain, and to 0.01 at each strain of the series. DD-r²SCAN and r²SCAN each moved the atoms again, without strain. Each method has its own lattice and elastic constants, and its cutoff's middle is 390 eV in HSE06, 570 eV in DD-r²SCAN and 570 eV in r²SCAN. DD-r²SCAN is a dielectric-dependent global hybrid on r²SCAN, whose 8.6% of exact exchange is the inverse of r²SCAN's optical permittivity. G₀W₀ gives only the slope of the host's gap, on r²SCAN's orbitals and lattice and among 6×6×6 k-points, and warned that its gap or screening isn't converged. Each relaxed cell was searched for lower electronic states, with an open shell's net spin held. A strained one starts from the unstrained structure and magnetic order, so another form may come lower under strain. Dipoles come from the stress less the perfect supercell's, averaged over the defect's own symmetry. Charged formation energies have Kumagai and Oba's correction, with r²SCAN's static permittivity and its slope in the strain. Their dipoles take the band edge's own slope, in place of the program's estimated offset.", "known_error": "Against measurements, and as a share of their mean size, HSE06 missed the volumes of 12 dopants in Si, Ge, GaAs and diamond by 20% on average, the pressure shifts of 16 levels in Si, Ge, GaAs and InP by 19%, and the traceless dipoles of 6 defects in Si and diamond by 26%, with every clear sign right. Most of those levels' shifts are largely the band's own. No other host was checked, and so no oxide or nitride.", "definitions": "Strain and stress are positive in tension. The conventional cell's a lies along x and its b in the plane of x and y, and tensors are listed as xx, yy, zz, yz, xz and xy. The elastic dipole is minus the formation energy's slope in the strain, with the atoms' chemical potentials fixed. The relaxation volume is that energy's slope in the pressure, where 1 Å³ is 6.24 meV/GPa. It's the crystal's change of volume at a fixed number of sites. An atom's listed neighbours are only its nearest, and may leave out bonds that are over about a tenth longer. A charged defect's values depend on where its electrons go, and have the Fermi level tied to the valence band's top unless they name the conduction band. Where a strain splits either edge, dipoles and slopes take its mean, while the series takes the highest valence state and the lowest conduction one. Under biaxial strain the crystal is a film on the named plane with a free face, and under uniaxial stress a bar along the named direction with free sides, both by linear elasticity.", "notes": ["At some strains the program doubted the state or energy of the charge +1 (changed_orbitals)."], "host_crystal": {"space_group": "F-43m", "gap_under_pressure_meV_per_GPa": {"G₀W₀": 123.9}}, "states": [{"charge": 1, "net_spin_μB": 1}, {"charge": 0, "net_spin_μB": 0}], "levels": [{"transition": "(+1/0)"}], "agreement_of_the_methods": "Each of the defect's volumes and slopes has 3 methods. Of the 6 that aren't close to zero, they agree on every sign, and their range is a median 17% of the largest size. They agree on the order of the charges' volumes.", "run_times": ["HSE06 relaxation and search for lower states of the perfect supercell, in the DFT code (256 atoms): 90 s on one H200.", "HSE06 relaxation and search for lower states, in the DFT code, 3 runs (256 atoms): 242 to 283 s each on one H100.", "HSE06 relaxations and searches for lower states under strain of the perfect supercell, in the DFT code, 3 runs (256 atoms): 169 to 311 s each on one H200.", "HSE06 relaxations and searches for lower states under strain, in the DFT code, 2 runs (256 atoms): 1,476 to 2,372 s each on one H100.", "DD-r²SCAN relaxation and search for lower states of the perfect supercell, in the DFT code (256 atoms): 180 s on one H100.", "DD-r²SCAN relaxation and search for lower states, in the DFT code, 2 runs (256 atoms): 423 to 570 s each on one H100.", "r²SCAN relaxation and search for lower states of the perfect supercell, in the DFT code (256 atoms): 332 s on 32 vCPUs (AMD EPYC).", "r²SCAN relaxation and search for lower states, in the DFT code, 2 runs (256 atoms): 1,940 to 2,539 s each on 32 vCPUs (AMD EPYC 9755, Intel Xeon 6975P-C)."]}